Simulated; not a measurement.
{"material": "P6₃/mmc Co(0001) on P-4m2 AlInAs₂(100) [zincblende (110)]", "family": "metals on semiconductors and insulators", "design": {"substrate": "AlInAs2", "film": "Co", "fit": 1}, "method": "One abrupt interface between two stoichiometric slabs in vacuum, at 0 K, with the film strained to the substrate. Indices are on the axes of each space group's standard setting. Each crystal was relaxed beforehand in r²SCAN+rVV10 in VASP. The learned potential PET-MAD ranked its faces and endings, and with D3 chose the arrangement, and but for magnetic metals and some other magnets set the film's thinning and inner displacements and each slab's far face, which DFT holds as they are. r²SCAN+rVV10 in our DFT code (PAW, 480 eV, dipole correction) relaxed up to 6 Å on each side of the interface, and the same atoms of each slab alone, for up to three pairs of endings. The values are those of the pair with the highest work of separation less the cost of its two cuts, which is the potential's less what the bare slabs gain in DFT. Band edges are those of the unstrained bulk crystals in HSE06, plus any spin–orbit shift from r²SCAN in VASP, lined up by the atoms' potentials in each slab's middle, and followed to the interface along any field there.", "check_against_measurements": {"summary": "The barriers were compared with published measurements on 249 pairs, whatever face was measured and with a pair's two barriers related by its measured gap, and were 0.45 eV off for electrons and 0.53 for holes (root mean square), with the largest misses on wide gaps. Their differences between two substrates under one metal beat predicting none, though for electrons only narrowly without the gaps of over 5 eV, but those between two metals on one substrate didn't: they were 0.44 eV off against 0.38, though 70% of those measured at 0.2 eV or more had the right sign. The works were compared with those of 62 pairs, mostly from liquid drops on ceramics or glass and then raised by 28% (the median by which the solid metals' calculated surface energies exceed their liquids' measured surface tensions), and were 0.76 J/m² too high on average, most of all on nitrides, SiC and diamond, and their differences were worse than predicting none (1.04 against 0.54 J/m²). The dipole is unchecked. Where two metals' barriers were calculated to differ by 0.65 eV or more, the measured difference was typically a third of that, so a ranking of metals is the calculation's, and may not hold in real contacts. The 25 electron barriers that were calculated at 0.6 eV or less, with 1.5 eV or more for holes, were 0.5 eV too low on average. About a fifth of the library was added after this comparison: most of its magnets, ordered alloys and semimetals, every crystal of over 24 atoms, and those with Pr, Nd or a noble gas. Eleven electron barriers with those metals, seven of them Cr's, were then 0.77 eV off, or 0.43 without Cr on BN, which was 2.2 eV too low. Three more were stopped unfinished.", "properties": {"electron barrier": {"bar": "missed, with an error in a change of substrate of 0.63 eV, against a bar of 0.40 and 1.31 for predicting no change", "least_change_taken_as_resolved": "0.65 eV"}, "hole barrier": {"bar": "missed, with an error in a change of substrate of 0.80 eV, against a bar of 0.40 and 1.71 for predicting no change", "least_change_taken_as_resolved": "0.8 eV"}}, "failed": {"a barrier's change between two metals on one substrate": "an error of 0.44 eV, against a bar of 0.40 and 0.38 for predicting no change", "work of separation": "an error in a change of 1.04 J/m², against a bar of 0.45 and 0.54 for predicting no change"}}, "warnings": ["AlInAs₂ is a small ordered cell, which stands for a crystal whose mixed atoms are usually disordered. Its gap and band edges may differ from a random one's by a few tenths of an eV.", "Nothing tests whether the two crystals would react, or whether this interface could be grown. Other faces, endings or oxygen contents can give very different values."], "caution": "Some of these results are doubtful; see the notes after them.", "substrate": {"formula": "AlInAs2", "space_group": "P-4m2", "lattice_lengths_A": [4.14, 4.14, 5.898], "face": "(100)", "cells_in_the_ending": 1, "outer_planes_before_relaxing": "AlAs, InAs at 2.1 Å", "hse06_gap_eV": 1.4, "r2scan_rvv10_gap_without_spin_orbit_coupling_eV": 1.22, "spin_orbit_coupling_included": true, "bare_ionisation_energy_eV": 5.45, "bare_electron_affinity_eV": 4.05}, "film": {"formula": "Co", "space_group": "P6_3/mmc", "lattice_lengths_A": [2.466, 2.466, 4.003], "face": "(0001)", "cells_in_the_ending": 1, "outer_planes_before_relaxing": "Co, Co at 2.0 Å", "note": "The lattice lengths are the unstrained crystal's, and the bare levels the strained film's.", "bare_work_function_eV": 5.25}, "fit": "10 cells of Co(0001) on 2 of AlInAs₂(100), with [1-100] along [010], in 48.8 Å² and 108 atoms; the film is strained by −3.1% and −4.3% in the plane and +4.1% along its normal", "values": {"electron_barrier_eV": 0.47, "hole_barrier_eV": 0.92, "work_of_separation_J_per_m2": 2.07, "shortest_distance_across_A": 2.42, "interface_dipole_eV": 0.73}, "standard_errors": {}, "definitions": {"electron_barrier_eV": "The substrate's conduction edge less the Fermi level.", "hole_barrier_eV": "The Fermi level less the substrate's valence edge.", "work_of_separation_J_per_m2": "The energy to part the interface into two relaxed slabs, with the film still strained.", "shortest_distance_across_A": "The shortest distance between an atom of the substrate and one of the film.", "interface_dipole_eV": "How far joining raises the film's levels against the substrate's, from where a common vacuum level puts them."}, "search": ["the learned potential PET-MAD, with D3's dispersion, relaxed 32 placings of 2 pairs of endings, and has a work of separation of 2.67 J/m² for this one", "AlInAs₂ ends, before relaxing and in one cell of its face, in AlAs, InAs at 2.1 Å", "Co ends, before relaxing and in one cell of its face, in Co, Co at 2.0 Å", "AlInAs₂'s indices are on its ordered cell's axes, and its (100) is the (110) face of its parent zincblende", "the potential has no spin, and was given Ni in place of Co", "in the search, ferromagnetic Co kept its bulk's structure throughout"], "other_endings": ["in the same DFT with AlInAs₂ ending in InAs, AlAs at 2.1 Å, which ranks 0.22 J/m² behind: electron barrier 0.44 eV, hole barrier 0.96 eV, dipole +0.88 eV and work of separation 1.86 J/m² (its joined cell's furthest atom, of Co, moved 0.30 Å)"], "bonding": "shortest distance across 2.42 Å (Co–As, the film's atom first); contacts within 1.17 times their covalent radii and 0.7 Å of both atoms' shortest: Co–As 12.3 per nm² at 2.42–2.59 Å, Co–Al 12.3 per nm² at 2.44–2.63 Å", "structure": {"cell_A": [[4.14, 0.0, 0.0], [0.0, 11.796, 0.0], [0.0, 0.0, 50.4]], "symbols": "In As Al As In As Al As In As Al As In As Al As In As Al As In As Al As In As Al As In As Al As In As Al As In As Al As In As Al As In As Al As Co Co Co Co Co Co Co Co Co Co Co Co Co Co Co Co Co Co Co Co Co Co Co Co Co Co Co Co Co Co Co Co Co Co Co Co Co Co Co Co Co Co Co Co Co Co Co Co Co Co Co Co Co Co Co Co Co Co Co Co", "substrate_atoms": 48, "positions_from_the_learned_potential_A": [[4.14, 11.36, 8.21], [2.07, 4.08, 7.55], [2.07, 2.95, 9.73], [0.0, 1.6, 9.8], [0.0, 11.78, 11.89], [2.07, 4.27, 11.86], [2.07, 2.95, 13.94], [0.0, 1.6, 13.94], [0.0, 0.0, 16.01], [2.07, 4.3, 16.01], [2.07, 2.95, 18.08], [0.0, 1.6, 18.08], [0.0, 0.0, 20.15], [2.07, 4.3, 20.15], [2.07, 2.95, 22.22], [0.0, 1.6, 22.22], [0.0, 0.0, 24.29], [2.07, 4.3, 24.29], [2.07, 2.93, 26.32], [0.01, 1.6, 26.38], [0.07, 11.77, 28.44], [2.0, 4.3, 28.36], [1.83, 3.16, 30.49], [3.88, 1.57, 30.52], [4.14, 5.46, 8.21], [2.07, 9.97, 7.55], [2.07, 8.85, 9.73], [0.0, 7.5, 9.8], [0.0, 5.88, 11.89], [2.07, 10.16, 11.86], [2.07, 8.85, 13.94], [0.0, 7.5, 13.94], [0.0, 5.9, 16.01], [2.07, 10.2, 16.01], [2.07, 8.85, 18.08], [0.0, 7.5, 18.08], [0.0, 5.9, 20.15], [2.07, 10.2, 20.15], [2.07, 8.85, 22.22], [0.0, 7.5, 22.22], [0.0, 5.9, 24.29], [2.07, 10.2, 24.29], [2.06, 8.82, 26.32], [4.12, 7.5, 26.38], [4.07, 5.88, 28.44], [2.14, 10.2, 28.35], [2.28, 9.07, 30.49], [0.22, 7.48, 30.53], [3.78, 11.2, 42.85], [3.09, 0.59, 40.77], [3.78, 11.2, 38.68], [3.09, 0.59, 36.6], [3.78, 11.2, 34.52], [3.09, 0.59, 32.43], [3.78, 1.77, 42.85], [3.09, 2.95, 40.77], [3.78, 1.77, 38.68], [3.09, 2.95, 36.6], [3.78, 1.77, 34.52], [3.09, 2.95, 32.43], [1.71, 0.59, 42.85], [1.02, 1.77, 40.77], [1.71, 0.59, 38.68], [1.02, 1.77, 36.6], [1.71, 0.59, 34.52], [1.02, 1.77, 32.43], [3.78, 4.13, 42.85], [3.09, 5.31, 40.77], [3.78, 4.13, 38.68], [3.09, 5.31, 36.6], [3.78, 4.13, 34.52], [3.09, 5.31, 32.43], [1.71, 2.95, 42.85], [1.02, 4.13, 40.77], [1.71, 2.95, 38.68], [1.02, 4.13, 36.6], [1.71, 2.95, 34.52], [1.02, 4.13, 32.43], [3.78, 6.49, 42.85], [3.09, 7.67, 40.77], [3.78, 6.49, 38.68], [3.09, 7.67, 36.6], [3.78, 6.49, 34.52], [3.09, 7.67, 32.43], [1.71, 5.31, 42.85], [1.02, 6.49, 40.77], [1.71, 5.31, 38.68], [1.02, 6.49, 36.6], [1.71, 5.31, 34.52], [1.02, 6.49, 32.43], [3.78, 8.85, 42.85], [3.09, 10.03, 40.77], [3.78, 8.85, 38.68], [3.09, 10.03, 36.6], [3.78, 8.85, 34.52], [3.09, 10.03, 32.43], [1.71, 7.67, 42.85], [1.02, 8.85, 40.77], [1.71, 7.67, 38.68], [1.02, 8.85, 36.6], [1.71, 7.67, 34.52], [1.02, 8.85, 32.43], [1.71, 10.03, 42.85], [1.02, 11.2, 40.77], [1.71, 10.03, 38.68], [1.02, 11.2, 36.6], [1.71, 10.03, 34.52], [1.02, 11.2, 32.43]], "relaxed_positions_A": [[4.14, 11.36, 8.21], [2.07, 4.08, 7.55], [2.07, 2.95, 9.73], [0.0, 1.6, 9.8], [0.0, 11.78, 11.89], [2.07, 4.27, 11.86], [2.07, 2.95, 13.94], [0.0, 1.6, 13.94], [0.0, 0.0, 16.01], [2.07, 4.3, 16.01], [2.07, 2.95, 18.08], [0.0, 1.6, 18.08], [0.0, 0.0, 20.15], [2.07, 4.3, 20.15], [2.07, 2.95, 22.22], [0.0, 1.6, 22.22], [0.0, 0.0, 24.29], [2.07, 4.3, 24.29], [2.07, 2.93, 26.32], [0.01, 1.6, 26.36], [0.04, 11.78, 28.42], [2.01, 4.32, 28.34], [1.85, 3.14, 30.46], [3.93, 1.63, 30.46], [4.14, 5.46, 8.21], [2.07, 9.97, 7.55], [2.07, 8.85, 9.73], [0.0, 7.5, 9.8], [0.0, 5.88, 11.89], [2.07, 10.16, 11.86], [2.07, 8.85, 13.94], [0.0, 7.5, 13.94], [0.0, 5.9, 16.01], [2.07, 10.2, 16.01], [2.07, 8.85, 18.08], [0.0, 7.5, 18.08], [0.0, 5.9, 20.15], [2.07, 10.2, 20.15], [2.07, 8.85, 22.22], [0.0, 7.5, 22.22], [0.0, 5.9, 24.29], [2.07, 10.2, 24.29], [2.06, 8.83, 26.33], [4.13, 7.5, 26.35], [4.09, 5.89, 28.41], [2.12, 10.21, 28.35], [2.25, 9.03, 30.47], [0.17, 7.51, 30.47], [3.79, 11.2, 42.79], [3.1, 0.59, 40.71], [3.79, 11.2, 38.62], [3.08, 0.59, 36.6], [3.79, 11.2, 34.52], [3.11, 0.55, 32.49], [3.79, 1.77, 42.79], [3.1, 2.95, 40.71], [3.79, 1.77, 38.62], [3.09, 2.95, 36.6], [3.8, 1.76, 34.51], [3.12, 2.96, 32.53], [1.72, 0.59, 42.79], [1.03, 1.77, 40.71], [1.72, 0.59, 38.62], [1.01, 1.76, 36.6], [1.73, 0.57, 34.51], [1.05, 1.75, 32.54], [3.79, 4.13, 42.79], [3.1, 5.31, 40.71], [3.79, 4.13, 38.62], [3.08, 5.31, 36.61], [3.8, 4.13, 34.53], [3.07, 5.28, 32.49], [1.72, 2.95, 42.79], [1.03, 4.13, 40.71], [1.72, 2.95, 38.62], [1.02, 4.12, 36.6], [1.73, 2.94, 34.52], [1.03, 4.15, 32.56], [3.79, 6.48, 42.79], [3.1, 7.66, 40.71], [3.79, 6.48, 38.62], [3.08, 7.66, 36.6], [3.79, 6.48, 34.5], [3.06, 7.65, 32.55], [1.72, 5.31, 42.79], [1.03, 6.48, 40.71], [1.72, 5.31, 38.62], [1.0, 6.48, 36.61], [1.73, 5.31, 34.53], [0.99, 6.45, 32.49], [3.79, 8.84, 42.79], [3.1, 10.02, 40.71], [3.79, 8.84, 38.62], [3.08, 10.03, 36.6], [3.77, 8.84, 34.53], [3.05, 10.05, 32.57], [1.72, 7.66, 42.79], [1.03, 8.84, 40.71], [1.72, 7.66, 38.62], [1.01, 8.84, 36.61], [1.71, 7.65, 34.52], [0.97, 8.85, 32.53], [1.72, 10.02, 42.79], [1.03, 11.2, 40.71], [1.72, 10.02, 38.62], [1.01, 11.2, 36.61], [1.71, 10.01, 34.53], [1.01, 11.19, 32.5]], "largest_force_eV_per_A": 0.057}, "notes_on_the_results": {"known_limit": "Under AlInAs₂(100), the ordered cell's planes have unlike shares of its two mixed elements, where a random alloy's are alike. So the bare levels and the values there belong to that ordering and ending, and needn't be the alloy's. Against measurements of liquid metals on crystals with a gap, this method's works of separation did worse than predicting no change. They are those of ideal, clean faces, and can be many times the measured ones, above all on diamond, SiC and nitrides."}, "run_times": ["structure search with the learned potential PET-MAD and D3 (108 atoms): 159 s on 16 vCPUs (AMD EPYC).", "r²SCAN+rVV10 potentials and edges of a bulk crystal in our DFT code (4 atoms): 4 s on 16 vCPUs (AMD EPYC).", "HSE06 band edges of a bulk crystal in our DFT code (4 atoms): 7 s on 16 vCPUs (AMD EPYC).", "r²SCAN+rVV10 relaxation of a slab in our DFT code, 5 runs (48 to 108 atoms): 26 to 1,764 s each on 16 vCPUs (AMD EPYC).", "r²SCAN+rVV10 single point of a slab in our DFT code, 2 runs (108 atoms): 549 to 586 s each on 60 vCPUs (AMD EPYC).", "r²SCAN+rVV10 single point of a slab in our DFT code, 3 runs (48 to 60 atoms): 64 to 117 s each on 16 vCPUs (AMD EPYC, Intel Xeon)."]}